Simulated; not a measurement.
{"series": "Adsorption of oxidants on fluorinated β-Ga₂O₃(010), with 2.9 terminal F and 8.7 bridging F per nm²", "what_changes": "the oxidant", "about": "These values are gathered from the members' own records, and the series may have further members that aren't given here. A pair of members is compared in the methods that have both. The methods disagree on it if two put it in opposite orders, each by more than any stated margin, and it's otherwise too close to tell if one is within that margin. Signs are counted likewise. A percentage is null where the mean size is within the margin. Agreement between methods doesn't show that they're right.", "quantities": [{"quantity": "adsorption energy, in eV", "methods_and_checks": ["Plane-wave PAW DFT, with one adsorbate in a periodic slab's cell. A learned potential proposed the poses, r²SCAN+rVV10 relaxed the best, and the other functionals took its lowest structure, which they relaxed again on metals and left as it was elsewhere, so another form may be lower in them. Each value is for the lowest structure found in which the adsorbate stays whole, counted from the clean slab and the free adsorbate, and is negative for binding. A member that reacted in every start, or in effect in its lowest structure, is missing. Reactions weren't searched for and no barrier was calculated, so a member with no remark on a lower product may be only metastable too. Members can also differ in their cell, as each one's coverage shows, and unlike surfaces in their slab's thickness and in how fully they're ended."], "members": [{"member": "H2O", "note": "0.7 per nm²; O bonded to the surface's Ga at 1.95 Å, hydrogen-bonded; counted from a metastable form of the clean slab; its class is unchecked against measurements", "r²SCAN+rVV10": -1.72, "rev-vdW-DF2": -1.48, "RPBE-D3": -1.25, "HSE06-D3": -1.58, "ωB97M-V": -1.61}, {"member": "H2O2", "note": "0.7 per nm²; O bonded to the surface's Ga at 1.93 Å, hydrogen-bonded, with 1 Ga–F bond of the slab opened; counted from a metastable form of the clean slab; its class is unchecked against measurements", "r²SCAN+rVV10": -1.61, "rev-vdW-DF2": -1.37, "RPBE-D3": -1.08, "HSE06-D3": -1.41, "ωB97M-V": -1.46}, {"member": "O2", "note": "0.7 per nm²; O partly bonded to the surface's Ga at 2.53 Å; counted from a metastable form of the clean slab; its class is unchecked against measurements", "r²SCAN+rVV10": -0.31, "rev-vdW-DF2": -0.19, "RPBE-D3": -0.11, "HSE06-D3": -0.16, "ωB97M-V": -0.27}, {"member": "O3", "note": "0.7 per nm²; O bonded to the surface's Ga at 2.08 Å; counted from a metastable form of the clean slab; its class is unchecked against measurements", "r²SCAN+rVV10": -0.85, "rev-vdW-DF2": -0.63, "RPBE-D3": -0.41, "HSE06-D3": -0.6, "ωB97M-V": -0.73}, {"member": "N2O", "note": "0.7 per nm²; O bonded to the surface's Ga at 2.14 Å; counted from a metastable form of the clean slab; its class is unchecked against measurements", "r²SCAN+rVV10": -0.67, "rev-vdW-DF2": -0.45, "RPBE-D3": -0.27, "HSE06-D3": -0.55, "ωB97M-V": -0.71}, {"member": "CO2", "note": "0.7 per nm²; O bonded to the surface's Ga at 2.13 Å; counted from a metastable form of the clean slab; its class is unchecked against measurements", "r²SCAN+rVV10": -0.67, "rev-vdW-DF2": -0.45, "RPBE-D3": -0.25, "HSE06-D3": -0.53, "ωB97M-V": -0.64}], "agreement": {"margin": 0.05, "all methods": {"on_each_member's_sign": {"agree": 6, "disagree": 0}, "on_each_pair's_order": {"agree": 13, "disagree": 0, "too_close_to_tell": 2}}, "rev-vdW-DF2 against r²SCAN+rVV10": {"on_each_member's_sign": {"agree": 6, "disagree": 0}, "on_each_pair's_order": {"agree": 14, "disagree": 0, "too_close_to_tell": 1}, "mean_difference": 0.21, "mean_absolute_difference_as_percent_of_the_mean_size": 21.6, "mean_absolute_difference_in_changes_between_members_as_percent_of_their_mean_size": 6.6}, "RPBE-D3 against r²SCAN+rVV10": {"on_each_member's_sign": {"agree": 6, "disagree": 0}, "on_each_pair's_order": {"agree": 14, "disagree": 0, "too_close_to_tell": 1}, "mean_difference": 0.41, "mean_absolute_difference_as_percent_of_the_mean_size": 42.2, "mean_absolute_difference_in_changes_between_members_as_percent_of_their_mean_size": 18.7}, "HSE06-D3 against r²SCAN+rVV10": {"on_each_member's_sign": {"agree": 6, "disagree": 0}, "on_each_pair's_order": {"agree": 13, "disagree": 0, "too_close_to_tell": 2}, "mean_difference": 0.167, "mean_absolute_difference_as_percent_of_the_mean_size": 17.2, "mean_absolute_difference_in_changes_between_members_as_percent_of_their_mean_size": 8.4}, "ωB97M-V against r²SCAN+rVV10": {"on_each_member's_sign": {"agree": 6, "disagree": 0}, "on_each_pair's_order": {"agree": 13, "disagree": 0, "too_close_to_tell": 2}, "mean_difference": 0.0683, "mean_absolute_difference_as_percent_of_the_mean_size": 8.4, "mean_absolute_difference_in_changes_between_members_as_percent_of_their_mean_size": 12.8}}}]}